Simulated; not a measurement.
{"formula": "ZrAs2O7", "space_group": "C2/c", "property": "elastic stiffness", "method": {"name": "r²SCAN, from the stresses under strains of about 1% with the atoms relaxed, at 0 K", "program": "dft", "known_error": "In our tests of r²SCAN on semiconductors and insulators without moments, the bulk modulus was typically 6% from the measured one (167 crystals), and the shear modulus 4%, mostly too high (57)."}, "notes": ["The constants are the independent ones, in Voigt's notation, with x along a and y in the plane of a and b.", "The first three moduli are a polycrystal's, as Hill's means of Reuss's and Voigt's bounds, and they give the sound speeds and the Debye temperature. The hydrostatic bulk modulus is a single crystal's, in the limit of zero pressure. The minimum conductivity is Cahill's estimate of what vibrations alone would carry in the same solid fully disordered, at high temperature, and isn't the crystal's.", "An elastically stable crystal can still have unstable vibrations.", "The remaining notes are on the crystal's structure and ground state.", "The gap in r²SCAN is typically 20 to 30% too narrow, by our tests."], "structure": {"cell": {"a": 7.156, "b": 8.314, "c": 9.847, "beta": 103.07}, "sites": [["Zr", "4a", 0, 0, 0], ["As", "8f", 0.1892, 0.3633, 0.2017], ["O", "4e", 0, 0.4651, 0.25], ["O", "8f", 0.1042, 0.1884, 0.1319], ["O", "8f", 0.1446, 0.1599, 0.6508], ["O", "8f", 0.2411, 0.0184, 0.9135]], "relaxed_in": "r²SCAN", "starting_structure": "a guess, made by putting other elements into another crystal's structure, and relaxing or resizing it with learned potentials"}, "values": {"bulk_modulus_GPa": 80.7, "shear_modulus_GPa": 45.9, "young_modulus_GPa": 116, "poisson_ratio": 0.26, "elastically_stable": true, "elastic_constants_GPa": {"C11": 162, "C12": 40.4, "C13": 66.9, "C22": 108, "C23": 61.9, "C33": 161, "C44": 62.8, "C55": 67.4, "C66": 39.9, "C15": -49.5, "C25": 0.0, "C35": -3.3, "C46": 20.2}, "density_g_per_cm3": 4.11, "hydrostatic_bulk_modulus_GPa": 75.9, "bulk_modulus_bounds_GPa": [75.9, 85.4], "shear_modulus_bounds_GPa": [40.4, 51.4], "universal_anisotropy_index": 1.5, "bulk_over_shear_modulus": 1.76, "young_moduli_along_x_y_z_GPa": [96.4, 81.3, 110], "linear_compressibilities_along_x_y_z_per_TPa": [5.03, 6.41, 1.74], "longitudinal_sound_speed_km_per_s": 5.87, "transverse_sound_speed_km_per_s": 3.34, "mean_sound_speed_km_per_s": 3.71, "debye_temperature_K": 456, "minimum_lattice_thermal_conductivity_W_per_m_K": 1.2}, "ground_state": {"method": "r²SCAN", "program": "dft", "energy_above_hull_meV_per_atom": 0, "magnetic_order": "none"}, "run_times": {"this_property": ["r²SCAN relaxation in a fixed cell for the elastic constants, 9 runs (20 atoms, 72 k-points): from 16 s (4 steps) to 73 s (7 steps) on 16 vCPUs (Intel Xeon), summing to 5.3 min."]}}